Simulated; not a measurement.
{"series": "Adsorption of chlorinating gases on fluorinated monoclinic HfO₂(-111), with 18.3 F per nm²", "what_changes": "the gas", "about": "These values are gathered from the members' own records, and the series may have further members that aren't given here. A pair of members is compared in the methods that have both. The methods disagree on it if two put it in opposite orders, each by more than any stated margin, and it's otherwise too close to tell if one is within that margin. Signs are counted likewise. A percentage is null where the mean size is within the margin. Agreement between methods doesn't show that they're right.", "quantities": [{"quantity": "adsorption energy, in eV", "methods_and_checks": ["Plane-wave PAW DFT, with one adsorbate in a periodic slab's cell. A learned potential proposed the poses, r²SCAN+rVV10 relaxed the best, and the other functionals took its lowest structure, which they relaxed again on metals and left as it was elsewhere, so another form may be lower in them. Each value is for the lowest structure found in which the adsorbate stays whole, counted from the clean slab and the free adsorbate, and is negative for binding. A member that reacted in every start, or in effect in its lowest structure, is missing. Reactions weren't searched for and no barrier was calculated, so a member with no remark on a lower product may be only metastable too. Members can also differ in their cell, as each one's coverage shows, and unlike surfaces in their slab's thickness and in how fully they're ended."], "members": [{"member": "HCl", "note": "0.8 per nm²; Cl bonded to the surface's Hf at 3.02 Å, hydrogen-bonded, with 1 Hf–F bond of the slab opened; counted from a metastable form of the clean slab; its class is unchecked against measurements", "r²SCAN+rVV10": -0.4, "rev-vdW-DF2": -0.28, "RPBE-D3": -0.14, "HSE06-D3": -0.42, "ωB97M-V": -0.36}, {"member": "Cl2", "note": "0.8 per nm²; Cl partly bonded to the surface's Hf at 3.35 Å; counted from a metastable form of the clean slab; its class is unchecked against measurements", "r²SCAN+rVV10": -0.38, "rev-vdW-DF2": -0.27, "RPBE-D3": -0.16, "HSE06-D3": -0.37, "ωB97M-V": -0.37}, {"member": "BCl3", "note": "0.8 per nm²; no bond to the surface; counted from a metastable form of the clean slab; its class is unchecked against measurements", "r²SCAN+rVV10": -0.44, "rev-vdW-DF2": -0.32, "RPBE-D3": -0.29, "HSE06-D3": -0.51, "ωB97M-V": -0.48}, {"member": "SOCl2", "note": "0.8 per nm²; O bonded to the surface's Hf at 2.33 Å, with 1 Hf–F bond of the slab opened; counted from a metastable form of the clean slab; its class is unchecked against measurements", "r²SCAN+rVV10": -0.78, "rev-vdW-DF2": -0.55, "RPBE-D3": -0.3, "HSE06-D3": -0.89, "ωB97M-V": -0.88}], "agreement": {"margin": 0.05, "all methods": {"on_each_member's_sign": {"agree": 4, "disagree": 0}, "on_each_pair's_order": {"agree": 2, "disagree": 0, "too_close_to_tell": 4}}, "rev-vdW-DF2 against r²SCAN+rVV10": {"on_each_member's_sign": {"agree": 4, "disagree": 0}, "on_each_pair's_order": {"agree": 3, "disagree": 0, "too_close_to_tell": 3}, "mean_difference": 0.145, "mean_absolute_difference_as_percent_of_the_mean_size": 29.0, "mean_absolute_difference_in_changes_between_members_as_percent_of_their_mean_size": 29.0}, "RPBE-D3 against r²SCAN+rVV10": {"on_each_member's_sign": {"agree": 4, "disagree": 0}, "on_each_pair's_order": {"agree": 3, "disagree": 0, "too_close_to_tell": 3}, "mean_difference": 0.278, "mean_absolute_difference_as_percent_of_the_mean_size": 55.5, "mean_absolute_difference_in_changes_between_members_as_percent_of_their_mean_size": 83.1}, "HSE06-D3 against r²SCAN+rVV10": {"on_each_member's_sign": {"agree": 4, "disagree": 0}, "on_each_pair's_order": {"agree": 4, "disagree": 0, "too_close_to_tell": 2}, "mean_difference": -0.0475, "mean_absolute_difference_as_percent_of_the_mean_size": 10.5, "mean_absolute_difference_in_changes_between_members_as_percent_of_their_mean_size": 33.1}, "ωB97M-V against r²SCAN+rVV10": {"on_each_member's_sign": {"agree": 4, "disagree": 0}, "on_each_pair's_order": {"agree": 4, "disagree": 0, "too_close_to_tell": 2}, "mean_difference": -0.0225, "mean_absolute_difference_as_percent_of_the_mean_size": 9.5, "mean_absolute_difference_in_changes_between_members_as_percent_of_their_mean_size": 37.9}}}]}